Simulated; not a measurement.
{"film": "amorphous In–Ga oxide (In:Ga = 1:1)", "defect": "an added H₂ molecule", "series": "H₂ molecules in amorphous In–Ga oxide (In:Ga = 1:1), from site to site", "method": "Plane-wave PAW DFT in our DFT code, at the one k-point (¼, ¼, ¼) and at the film's own fixed lattice. r²SCAN found the structures, with the middle of a smooth cutoff at 330 eV in the searches and then at 540 eV. HSE06, DD-PBE0 and HISS are single points at those structures, at 510 eV. DD-PBE0 has 1/ε∞ = 0.275 of exact exchange, by the film's calculated ε∞, and HISS is a double range-separated hybrid. An even number of electrons was relaxed without spin, and then tested for a lower magnetic state in r²SCAN, but in the hybrids only at saddles with a narrow gap. \"HSE06, relaxed\" is no single point, but has each structure converged again in HSE06. At each charge DFT relaxed starting structures about the site, and for a full shell that stayed there a learned potential proposed more. The lowest form at the site was taken, which needn't be the lowest in the cell. Where hops were searched, it then settled, step by step, into any lower minimum that it reaches with its electrons kept, either over less than 0.2 eV or, if that minimum is no hop away, by a way no higher than its lowest hop. Values are for the settled form unless they say otherwise. Only intact H₂ was searched, and a split pair may lie lower. Its turning is treated as a harmonic vibration, which is crude in a wide void. A hop moves an O or H by over 1.5 Å to another site, or changes what an H is bonded to. It keeps any trapped electrons at every minimum and saddle on its way, and in r²SCAN has a barrier back of at least 0.15 eV. Its barrier is r²SCAN's highest saddle over the start, with no zero-point energy or correction for images. Where it has several, those within 0.1 eV of that one were tested too, and some lower ones, as where its prefactor is large. Its rate adds the waiting time over any of them that lengthens the wait by a quarter or more in some method. An untested one may still be the slowest. A rate is along that one way, and counts no time in any minimum but the start. A hop's end may fall further. A single hop may be undone, so these aren't the activation energies of diffusion. Climbing-image nudged elastic bands (NEBs) ran towards the likeliest neighbouring minima. A saddle was sought at each hump, and any that converged was relaxed down both sides, until saddles, or NEBs with no hump, joined the two ends, or a few rounds had run. The lowest hops found are given, with each sort of end in turn. Rates are from harmonic transition-state theory with quantum modes and no thermal expansion, times Skodje and Truhlar's tunnelling factor for a parabolic barrier. A prefactor is one saddle's rate divided by exp(−barrier/kT), so it includes the zero-point energy, which the barrier leaves out. Every method's rate has r²SCAN's prefactor, in which any other mode within 15 cm⁻¹ of zero counts as 15. The modes are the whole cell's, at the lower cutoff. Structures and charges are r²SCAN's. In, Ga and Zn count as bonded to O within 2.65, 2.35 and 2.5 Å, and to H within 2.45, 2.2 and 2.25. A bond to O is broken or made if it passes that by 0.15 Å on both sides. Coordinates are in Å from the O, the vacant site, the H or the middle of two H.", "film's_making": "The film is modelled by 8 cubic, periodic and stoichiometric cells of 180 atoms, with no surface and no hydrogen of their own. A learned potential cooled each from a melt, at 10 K/ps from 1,900 to 700 K, at no pressure. r²SCAN relaxed the cells to zero pressure, though a cube keeps a shear stress of about 1 GPa, and aged them: it put a vacancy (neutral, and +2) or a proton at each O, or a hydride beside each metal atom, relaxed, undid that and relaxed again, and kept any form that was over 0.04 eV lower with no O–O or metal–metal bond. A wider search can still find lower ones. A sputtered or ALD film isn't made so, and its structure may differ.", "known_errors": "At 34 sites r²SCAN's search was repeated with twice the effort and another seed. Of their 50 lowest barriers, 37 stayed within 0.05 eV. The rest moved by a median of 24%, and three several-fold, mostly as the defect began in another form. At the full cutoff and with opposite finite differences, 12 hops' r²SCAN prefactors moved by 0.08 of a decade (root mean square; 20%), but the harmonic approximation itself wasn't tested. Converged again in cells eight times as large, in r²SCAN at the lower cutoff, 61 barriers moved by 0.10 eV (root mean square; 12% of their mean), and most where the defect rearranges the film widely. Nine more had saddles whose filled level lay over r²SCAN's conduction edge or within 0.3 eV of it, and at least four of those ionised. Even with their electrons kept at the defect, the nine fell by 25% on average (17% in HSE06 at those structures), and two by over 75%. At the same structures, 31 r²SCAN barriers differed in VASP by 0.05 eV (root mean square; 6%). Against the RPA at the same structures, 36 barriers of defects with H were on average 12% lower in r²SCAN, and 7 to 8% in HSE06 and DD-PBE0, while HISS's scattered by 12%. For 24 of bare vacancies, the root mean square difference was 5% in HSE06 and DD-PBE0, 10% in r²SCAN and 14% in HISS.", "lab_check": "We found no measured barrier or rate that is known to be this defect's, so these values are unchecked. Models of films' anneals and transistors' drift that were built on like calculations have missed their tests against measurements.", "cell": {"atoms": "In36 Ga36 O108", "side_Å": 13.2, "film's_density_g/cm³": 6.02}, "site": "cell 3, site 175, an O that was chosen beside its cell's widest void", "charges": [{"charge": "0", "start": {"hydrogen_is": "H₂", "hydrogen": [{"nearest_O_Å": 2.493, "other_H_Å": 0.747, "Bader_charge_e": 0.03}, {"nearest_O_Å": 2.511, "other_H_Å": 0.747, "Bader_charge_e": -0.03}]}, "search": "33 relaxations at neighbouring places, 31 NEBs and 39 saddles", "hops": [{"hop": "from H₂ to one H on metal and a hydroxyl", "saddles_on_the_way": 1, "H_moves_Å": [1.33, 0.45], "film's_change": {"furthest_move": "In by 1.05 Å", "move_over_0.5_Å": "3 In and 3 O", "bonds_broken": "3 In–O and 2 Ga–O", "bonds_made": "4 In–O"}, "saddle": {"its_unstable_mode_moves_most": "H", "hydrogen": [{"nearest_O_Å": 1.427, "next_O_Å": 2.4, "between_those_O_Å": 2.7, "nearest_O's_metals": "Ga at 2.08 Å (5 O), In at 2.12 Å (5 O), In at 2.14 Å (6 O)", "other_H_Å": 0.885, "Bader_charge_e": 0.35}, {"nearest_O_Å": 2.309, "its_metals": "In at 2.02 Å (5 O)", "other_H_Å": 0.885, "Bader_charge_e": -0.35}], "atoms_within_3.5_Å_of_the_moving_H_xyz": "H 0.00 0.00 0.00; H -0.71 0.12 0.51; O 1.21 -0.08 -0.75; O 1.41 -0.19 1.94; In -2.44 0.84 -0.24; O -1.00 2.00 -1.48; In 1.12 1.83 -1.68; Ga 2.62 0.43 0.70; O -2.26 -0.92 -1.47; In 1.49 -1.74 -2.07; Ga 0.66 1.27 2.74; Ga -1.70 -2.52 -0.70; O -1.83 -2.47 1.15; O 2.56 2.15 -0.04; O -0.06 -3.15 -1.30; O -0.01 -0.89 -3.34", "imaginary_wavenumber_cm⁻¹": 496}, "end": {"hydrogen_is": "one H on metal and a hydroxyl", "hydrogen": [{"nearest_O_Å": 0.985, "next_O_Å": 2.33, "between_those_O_Å": 2.7, "nearest_O's_metals": "In at 2.17 Å (6 O), In at 2.19 Å (5 O), Ga at 2.27 Å (5 O)", "other_H_Å": 1.631, "Bader_charge_e": 0.59}, {"nearest_O_Å": 2.548, "its_metals": "In at 1.78 Å (5 O)", "other_H_Å": 1.631, "Bader_charge_e": -0.42}]}, "end_over_the_start_eV": {"r²SCAN": -0.11, "HSE06": -0.26, "DD-PBE0": -0.29, "HISS": -0.38, "HSE06, relaxed": -0.25}, "barrier_eV": {"r²SCAN": 0.39, "HSE06": 0.39, "DD-PBE0": 0.39, "HISS": 0.4, "HSE06, relaxed": 0.4}, "barrier's_range_across_methods": {"eV": 0.02, "percent_of_their_mean": 5}, "zero-point_change_eV": 0.02, "rates": {"100 °C": {"prefactor_THz": 0.51, "log10_of_the_rate_per_second": {"r²SCAN": 6.5, "HSE06": 6.4, "DD-PBE0": 6.4, "HISS": 6.2, "HSE06, relaxed": 6.3}, "range_in_decades": 0.3, "H's_rate_over_D's": 1.9}, "250 °C": {"prefactor_THz": 0.37, "log10_of_the_rate_per_second": {"r²SCAN": 7.9, "HSE06": 7.8, "DD-PBE0": 7.8, "HISS": 7.7, "HSE06, relaxed": 7.7}, "range_in_decades": 0.2, "H's_rate_over_D's": 1.8}, "400 °C": {"prefactor_THz": 0.29, "log10_of_the_rate_per_second": {"r²SCAN": 8.6, "HSE06": 8.5, "DD-PBE0": 8.5, "HISS": 8.4, "HSE06, relaxed": 8.5}, "range_in_decades": 0.1, "H's_rate_over_D's": 1.8}}}, {"hop": "from H₂ to one H on metal and a hydroxyl", "saddles_on_the_way": 1, "H_moves_Å": [1.46, 0.32], "film's_change": {"furthest_move": "In by 1.06 Å", "move_over_0.5_Å": "3 In and 3 O", "bonds_broken": "3 In–O and 2 Ga–O", "bonds_made": "4 In–O"}, "saddle": {"its_unstable_mode_moves_most": "H", "hydrogen": [{"nearest_O_Å": 1.388, "next_O_Å": 2.42, "between_those_O_Å": 2.67, "nearest_O's_metals": "Ga at 1.85 Å (4 O), Ga at 1.89 Å (5 O), In at 2.54 Å (6 O)", "other_H_Å": 0.899, "Bader_charge_e": 0.37}, {"nearest_O_Å": 2.271, "its_metals": "In at 2.00 Å (5 O)", "other_H_Å": 0.899, "Bader_charge_e": -0.37}], "atoms_within_3.5_Å_of_the_moving_H_xyz": "H 0.00 0.00 0.00; H -0.81 0.16 -0.35; O 1.18 0.02 0.72; Ga 0.61 1.48 1.71; O 1.45 0.05 -1.94; Ga 2.59 0.55 -0.42; O -0.98 0.85 2.41; In -2.43 0.93 -1.23; O -1.86 -2.38 0.12; O 0.65 -2.99 0.69; O 0.60 3.17 0.87; O -1.01 2.09 -2.48; Ga -1.70 -2.41 -1.74; In 1.84 -2.06 2.03; O -2.23 -0.80 -2.49", "imaginary_wavenumber_cm⁻¹": 408}, "end": {"hydrogen_is": "one H on metal and a hydroxyl", "hydrogen": [{"nearest_O_Å": 0.98, "next_O_Å": 2.25, "between_those_O_Å": 2.64, "nearest_O's_metals": "Ga at 1.90 Å (4 O), Ga at 1.95 Å (5 O), In at 2.62 Å (6 O)", "other_H_Å": 1.733, "Bader_charge_e": 0.62}, {"nearest_O_Å": 2.441, "its_metals": "In at 1.77 Å (5 O)", "other_H_Å": 1.733, "Bader_charge_e": -0.43}]}, "end_over_the_start_eV": {"r²SCAN": 0.03, "HSE06": -0.09, "DD-PBE0": -0.11, "HISS": -0.16, "HSE06, relaxed": -0.09}, "barrier_eV": {"r²SCAN": 0.48, "HSE06": 0.5, "DD-PBE0": 0.5, "HISS": 0.53, "HSE06, relaxed": 0.5}, "barrier's_range_across_methods": {"eV": 0.04, "percent_of_their_mean": 9}, "zero-point_change_eV": 0.0, "rates": {"100 °C": {"prefactor_THz": 0.73, "log10_of_the_rate_per_second": {"r²SCAN": 5.3, "HSE06": 5.2, "DD-PBE0": 5.1, "HISS": 4.7, "HSE06, relaxed": 5.1}, "range_in_decades": 0.6, "H's_rate_over_D's": 2.0}, "250 °C": {"prefactor_THz": 0.46, "log10_of_the_rate_per_second": {"r²SCAN": 7.0, "HSE06": 6.9, "DD-PBE0": 6.9, "HISS": 6.6, "HSE06, relaxed": 6.8}, "range_in_decades": 0.4, "H's_rate_over_D's": 1.8}, "400 °C": {"prefactor_THz": 0.34, "log10_of_the_rate_per_second": {"r²SCAN": 7.9, "HSE06": 7.8, "DD-PBE0": 7.8, "HISS": 7.6, "HSE06, relaxed": 7.8}, "range_in_decades": 0.3, "H's_rate_over_D's": 1.7}}}, {"hop": "H₂ moves to another place", "saddles_on_the_way": 1, "H_moves_Å": [3.64, 2.78], "film's_change": {"furthest_move": "O by 0.15 Å"}, "saddle": {"its_unstable_mode_moves_most": "H", "hydrogen": [{"nearest_O_Å": 2.085, "other_H_Å": 0.742, "Bader_charge_e": 0.02}, {"nearest_O_Å": 1.95, "other_H_Å": 0.742, "Bader_charge_e": -0.03}], "atoms_within_3.5_Å_of_the_moving_H_xyz": "H 0.00 0.00 0.00; H -0.31 0.52 0.43; O -1.20 -1.47 -0.87; O 1.38 -1.94 -0.14; O 2.22 1.04 -0.03; O -0.12 2.00 1.68; Ga -2.64 -0.62 -0.11; Ga -0.31 -2.90 0.08; Ga 1.48 2.43 0.86; In 2.62 -0.89 1.10; O -2.80 1.17 -0.51; Ga -1.04 -1.33 -2.69; O 1.67 -0.21 2.83; O -2.82 -0.85 1.68", "imaginary_wavenumber_cm⁻¹": 272}, "end": {"hydrogen_is": "H₂", "hydrogen": [{"nearest_O_Å": 2.287, "other_H_Å": 0.744, "Bader_charge_e": -0.05}, {"nearest_O_Å": 2.166, "other_H_Å": 0.744, "Bader_charge_e": 0.03}]}, "end_over_the_start_eV": {"r²SCAN": 0.36, "HSE06": 0.34, "DD-PBE0": 0.32, "HISS": 0.28, "HSE06, relaxed": 0.34}, "barrier_eV": {"r²SCAN": 0.58, "HSE06": 0.5, "DD-PBE0": 0.48, "HISS": 0.4, "HSE06, relaxed": 0.5}, "barrier's_range_across_methods": {"eV": 0.18, "percent_of_their_mean": 37}, "zero-point_change_eV": 0.06, "rates": {"100 °C": {"prefactor_THz": 0.4, "log10_of_the_rate_per_second": {"r²SCAN": 3.7, "HSE06": 4.9, "DD-PBE0": 5.1, "HISS": 6.2, "HSE06, relaxed": 4.8}, "range_in_decades": 2.4, "H's_rate_over_D's": 1.2}, "250 °C": {"prefactor_THz": 0.55, "log10_of_the_rate_per_second": {"r²SCAN": 6.1, "HSE06": 6.9, "DD-PBE0": 7.1, "HISS": 7.9, "HSE06, relaxed": 6.9}, "range_in_decades": 1.7, "H's_rate_over_D's": 1.3}, "400 °C": {"prefactor_THz": 0.63, "log10_of_the_rate_per_second": {"r²SCAN": 7.4, "HSE06": 8.1, "DD-PBE0": 8.2, "HISS": 8.8, "HSE06, relaxed": 8.0}, "range_in_decades": 1.4, "H's_rate_over_D's": 1.3}}}]}], "note_on_the_runs": "A run of rough relaxations has up to four, with the time of all and the steps of the longest.", "run_times": ["rough r²SCAN relaxations of a search, in our DFT code, 9 runs (182 atoms): 128 to 950 s each on 8 vCPUs (AMD EPYC).", "rough r²SCAN bands, with their saddles and descents, in our DFT code, 31 runs (182 atoms): 356 to 4,118 s each on 8 vCPUs (AMD EPYC).", "r²SCAN saddle search and single point, in our DFT code, 3 runs (182 atoms): 296 to 437 s each on 8 vCPUs (AMD EPYC).", "single points in HSE06, DD-PBE0, HISS, with the search for lower states, in our DFT code, 6 runs (182 atoms): 42 to 84 s each on one H200.", "HSE06 saddle search and single point, in our DFT code, 3 runs (182 atoms): 30 to 42 s each on one H200.", "r²SCAN relaxation and single point, in our DFT code, 3 runs (182 atoms): 308 to 405 s each on 8 vCPUs (AMD EPYC).", "HSE06 relaxation and single point, in our DFT code, 3 runs (182 atoms): 24 to 32 s each on one H200.", "the whole cell's rough r²SCAN force constants, by finite differences, in our DFT code, 4 runs (182 atoms): 213 to 248 s each on one H200."]}